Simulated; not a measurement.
{"formula": "Mn2Pd9Ga", "space_group": "P4/mmm", "property": "magnetic ground state among collinear orders", "method": {"name": "r²SCAN", "program": "dft", "known_error": "On metals of V to Ni other than oxides and halides in our tests, it told rightly whether a magnet has a net moment or is an antiferromagnet in 82 of 96, made strong magnets' net moments 14% too large on average, and gave moments to 13 of 22 that have no magnetic order. Its competing phases and elements may have used any of our builds. Put on one zero, their energies agreed within 0.13 meV per atom in nine of ten, but about one magnetic run in fifty ended in another state."}, "notes": ["The moments are spins alone, and a site's is that within a sphere whose radius is about 0.4 of its atom's shortest bond.", "A label such as Pd1 counts that element's sites, in the structure's order.", "Moments that are too large can reverse the polarisation's sign, as they do in iron.", "In our tests r²SCAN made most magnetic metals' net moments too large, a few by over half. A weak moment can be several times too large, and even a large one may not be real."], "caution": "Some of these results are doubtful; see the notes after them.", "structure": {"cell": {"a": 3.908, "c": 11.605}, "sites": [["Mn", "2g", 0, 0, 0.3316], ["Pd", "1c", 0.5, 0.5, 0], ["Pd", "2e", 0, 0.5, 0.5], ["Pd", "2h", 0.5, 0.5, 0.3328], ["Pd", "4i", 0, 0.5, 0.1645], ["Ga", "1a", 0, 0, 0]], "relaxed_in": "r²SCAN", "starting_structure": "a guess, made by putting other elements into a known structure and scaling its cell"}, "values": {"magnetic_order": "ferromagnetic", "kind_of_order_is_decided_in_this_method": false, "net_moment_μB_per_formula_unit": 9.82, "magnetisation_T": 0.65, "site_moments_μB": {"Mn": 4.16, "Pd1": 0.06, "Pd2": 0.24, "Pd3": 0.23, "Pd4": 0.13}, "spin_polarisation_at_fermi_level_percent": -30, "list_of_orders": [{"order": "parallel spins", "energy_meV_per_magnetic_atom": 0}, {"order": "spins opposed in none of the Mn–Mn pairs at 3.91 Å, none at 5.53 Å and all at 7.70 Å", "energy_meV_per_magnetic_atom": 0.6}, {"order": "spins opposed in 1/5 of the Mn–Mn pairs at 3.91 Å, 3/8 at 5.53 Å and none at 7.70 Å", "energy_meV_per_magnetic_atom": 23}, {"order": "spins opposed in 1/5 of the Mn–Mn pairs at 3.91 Å, half at 5.53 Å and none at 7.70 Å", "energy_meV_per_magnetic_atom": 27}, {"order": "spins opposed in all of the Mn–Mn pairs at 3.91 Å, none at 5.53 Å and none at 7.70 Å", "energy_meV_per_magnetic_atom": 101}]}, "ground_state": {"method": "r²SCAN", "program": "dft", "energy_above_hull_meV_per_atom": 19}, "notes_on_the_results": {"notes": ["By their coarse meshes of k-points, the list's energies can be several meV off.", "The polarisation is averaged over about 0.1 eV, and is negative since it favours the minority spin.", "The magnetic order is undecided, since the lowest states are too close to rank with confidence. One of them has opposed spins and no net moment, and the values are for another.", "This is the lowest state found from 13 collinear starts. The list's distances and energies, per Mn, are from rougher runs with fewer k-points, on the structure relaxed from parallel spins. With the full k-points, and relaxed only where that promised a gain, the best other state lies 3.5 meV per Mn higher. The list leaves out further states, from +45 up."]}}